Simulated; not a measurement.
{"formula": "K3BiHg2O6", "space_group": "C2/m", "property": "effective masses", "method": {"name": "r²SCAN without spin–orbit coupling or phonons, as the bare bands' conductivity masses, averaged over each edge's carriers at 300 K", "program": "The DFT code and BoltzTraP2 26.3.1", "known_error": "In our tests against HSE06 with spin–orbit coupling, r²SCAN's mean masses were 8% off for the electrons of 12 semiconductors and 13% off for the holes of nine, which were mostly too light."}, "notes": ["A carrier's mass is the harmonic mean over directions.", "The distance to the next band is the least at one k-point, among the states within 0.1 eV of the edge.", "Coordinates of k are in the reciprocal axes of the conventional cell.", "The remaining notes are on the crystal's structure and ground state.", "The gap in r²SCAN is typically 20 to 30% too narrow, by our tests."], "structure": {"cell": {"a": 5.876, "b": 11.278, "c": 6.139, "beta": 102.24}, "sites": [["K", "2a", 0, 0, 0], ["K", "4g", 0, 0.3203, 0], ["Bi", "2d", 0, 0.5, 0.5], ["Hg", "4h", 0, 0.1522, 0.5], ["O", "4i", 0.3194, 0, 0.7474], ["O", "8j", 0.2377, 0.3606, 0.677]], "relaxed_in": "r²SCAN", "starting_structure": "a guess, made by putting other elements into another crystal's structure, and relaxing or resizing it with learned potentials"}, "values": {"electron_mass_mₑ": 0.59, "electron_masses_by_direction_mₑ": {"at 4° from [10−1]": 0.39, "along b": 0.8, "at 2° from [101]": 0.83}, "electron_density_of_states_mass_mₑ": 0.62, "effective_density_of_conduction_states_at_300_K_per_cm3": 1.2e+19, "conduction_bottom_at": "Γ", "distance_to_the_next_conduction_band_eV": 2.37, "hole_mass_mₑ": 2.8, "hole_masses_by_direction_mₑ": {"at 2° from a": 1.7, "at 2° from the normal to the ab plane": 3.9, "along b": 4.2}, "hole_density_of_states_mass_mₑ": 4.7, "effective_density_of_valence_states_at_300_K_per_cm3": 2.5e+20, "valence_top_at": "near k = (0, 0.5, 0.5)", "distance_to_the_next_valence_band_eV": 0.3}, "ground_state": {"method": "r²SCAN", "program": "dft", "energy_above_hull_meV_per_atom": 0, "magnetic_order": "none"}, "run_times": {"this_property": ["r²SCAN single point with band energies, 5 runs (12 atoms, 45 k-points): from 4 s (bands at 94 k-points) to 11 s (bands at 320 k-points) on 16 vCPUs, summing to 43 s.", "r²SCAN single point with band energies (12 atoms, 45 k-points, bands at 1 k-point): 9 s on 4 vCPUs (Intel Xeon).", "BoltzTraP2, band interpolation and Boltzmann transport (12 atoms, 3 bands, 616 irreducible k-points): 6 s on 4 vCPUs (AMD EPYC).", "Together these used 12 vCPU-minutes."]}}